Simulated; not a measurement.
{"reaction": "WH(O)F3 + BH3 → WH2(O)F2 + BH2F", "what": "Exchange of ligands in the gas: F on W changes places with H on the B of BH3.", "about": "One reaction of two uncharged molecules in the gas. The first is a precursor for atomic layer or chemical vapour deposition, a fragment of one or the product of its earlier exchanges, and the other a co-reactant, etchant, by-product or radical that it may meet. Such reactions run where doses overlap, and are only analogues of those on a surface. The reaction was listed by rule, so the same pair may react faster in another way, and its molecules may never have been made. Each is taken as a monomer, though some, such as BH3 and many of Al's, dimerise. Formulas show which atoms are joined, and no multiple bonds.", "method": {"program": "PySCF 2.15.1, in Gaussian basis sets with density fitting. Elements beyond Kr have scalar-relativistic core potentials, and lighter ones no relativity.", "search": "The learned potential OrbMol-v2 searched each molecule's shapes, conformers and spins. It sought the path from random guesses with the bonds half made, and by drawing the free molecules together, and followed each saddle down on both sides. Isomers of one complex are taken to interconvert freely.", "structures": "The lowest few forms of each molecule and the lowest path's saddles were relaxed in ωB97X-D3(BJ), in def2-TZVP with def2-SVP on C and H. So were that path's intermediates, and the reactants' complex and the deepest one where the potential binds them by over 34 kJ/mol, in one whole spin. That functional also gave the harmonic vibrations (by finite differences), the dipoles, the Mayer bond orders and the Hirshfeld charges, whose free atoms are spherical, spin-restricted Hartree–Fock ones. A structure that is marked as repeated is ωB97X-V's instead, as are its vibrations.", "energies": "Single points on those structures in def2-TZVPD, with no counterpoise correction. ωB97M-V is the main method, and each molecule has the spin that is lowest in it. Open shells are unrestricted, and so is a singlet saddle, pair's complex or molecule with a partly filled d shell, where ωB97X-D3(BJ) finds that lower. Those states were tested for stability only in that functional, from which the others start. The d⁰ molecules of Cr, Ru and Os were tested too, unless a doubt says otherwise, but are taken as open shells only where all four functionals prefer that by 8 kJ/mol or more, since exact exchange favours it. Other singlet molecules are restricted and untested. r²SCAN has no exact exchange, and usually puts barriers too low. Spin–orbit coupling is left out, but for the levels of free O, OH and halogen atoms, which are from separate first-order PBE0 runs in our DFT code.", "CCSD(T)": "On restricted Hartree–Fock orbitals with a frozen core, in def2-TZVPP, plus MP2's change on going to def2-QZVPP. It isn't extrapolated to a complete basis. Transition metals' outer s and p shells, and the d shells of Ga to Br and In to I, are correlated in these valence bases with no counterpoise correction, which overbinds their saddles and complexes (by up to 26 kJ/mol, or 39%, in a few tests in MP2).", "thermal_terms": "Ideal gases at 1 bar, of rigid rotors with unscaled harmonic vibrations, each in one conformer. The entropy of modes under about 100 cm⁻¹ is damped by Grimme's formula. All the methods share these terms.", "rates": "Transition-state theory from the free reactants over each saddle, with Eckart's tunnelling. That is in series with their meeting, as hard spheres 5 Å across, and with the products' parting, by detailed balance with such a meeting (or for a single product, with its falling apart at kT/h). They're forward rates, in the limit of high pressure, with any complex in a steady state. An error of 10 kJ/mol changes one eightfold at 300 °C. The shared entropies' error can be tenfold too, and isn't in the spread."}, "known_errors": ["Against measurements on small molecules, ωB97M-V missed three of our five marks. Its reaction enthalpies are off by 7 kJ/mol on average (8%) in 27 cases with no transition metal, which passed, and by 20 (24%) in 14 with one, which missed. Its 16 rates of abstraction are off threefold on average, which passed. Its 12 other rates are off twentyfold, and their changes between like cases by 106%, which missed. The worst are its only two of transition metals: Ti(NMe2)4 with NH3 is ten million times too slow, for no known reason, and Fe(CO)4 with H2, which changes spin, 20,000 times too fast. Its 20 activation energies are off by 7 kJ/mol (42%), which missed. In that order CCSD(T), which lacks that Ti case, is off by 6%, 16%, elevenfold, eightfold and 21%. Four more cases have no calculated rate. Nearly all the rates are of silanes and germanes, and none is of Mo, W, Ru, Rh or Ir, nor of an exchange between centres, a silylation, an addition to an oxo or a transfer of O.", "In 47 random cases with a rate, most of them small, a separate search from other random starts gave one over ten times higher in 1 (2%), by 300,000 times, and over ten times lower in 2.", "DFT refines only the potential's lowest saddle for a stage, unless that fails. "], "molecules": {"WH(O)F3": {"spin": "singlet", "reacting_bonds": ["W–F 1.85 Å, order 1.03"], "charges_e": ["W +0.90"], "dipole_D": 0.6, "symmetry_number": 1}, "BH3": {"spin": "singlet", "reacting_bonds": ["B–H 1.20 Å, order 0.98"], "charges_e": ["B +0.18"], "dipole_D": 0.0, "symmetry_number": 6}, "WH2(O)F2": {"spin": "singlet", "reacting_bonds": ["W–H 1.69 Å, order 0.95"], "charges_e": ["W +0.80"], "dipole_D": 0.5, "symmetry_number": 1}, "BH2F": {"spin": "singlet", "reacting_bonds": ["B–F 1.32 Å, order 1.21"], "charges_e": ["B +0.26"], "dipole_D": 0.79, "symmetry_number": 2}}, "reaction_enthalpy_at_298_K_kJ_mol": {"ωB97M-V": -35.4, "PW6B95-D3(BJ)": -36.4, "PBE0-D3(BJ)": -35.5, "r²SCAN-D4": -19.8, "CCSD(T)": -35.6, "range": "16.6 kJ/mol, 51% of their mean size", "signs": "agree"}, "of_which_zero_point_kJ_mol": 4.4, "reaction_entropy_at_298_K_J_mol_K": 18.4, "ωB97M-V_reaction_free_energy_at_1_bar_kJ_mol": {"100 °C": -42.2, "200 °C": -43.8, "300 °C": -45.2, "400 °C": -46.6}, "paths": [{"whole_spin": "singlet", "tries": 192, "path": "The lowest found. A lower one may exist.", "stages": [{"no_barrier": "On the potential the free reactants can fall together into an intermediate with both the old and the new bonds with no barrier. ωB97X-D3(BJ) single points at 18 places on that approach, from +1 to -56 kJ/mol over those molecules in their lowest spins, show none over 4 kJ/mol, though one between two of them wouldn't show, and that functional and basis tend to bind more than ωB97M-V does."}, {"saddle_between": "an intermediate with both the old and the new bonds and the products' complex, by descents in DFT", "imaginary_mode_cm-1": "81i", "enthalpy_over_the_free_reactants_at_298_K_kJ_mol": {"ωB97M-V": -50.4, "PW6B95-D3(BJ)": -50.3, "PBE0-D3(BJ)": -46.4, "r²SCAN-D4": -36.4, "CCSD(T)": -51.4, "range": "15.0 kJ/mol, 32% of their mean size", "signs": "agree"}, "of_which_zero_point_kJ_mol": 8.0, "entropy_at_298_K_J_mol_K": -122.6, "parting": ["W–F 2.67 Å, order 0.08", "B–H 2.77 Å, order 0.00"], "forming": ["W–H 1.70 Å, order 0.95", "B–F 1.34 Å, order 1.04"], "charge_on_the_first_reactants_atoms_e": -0.1, "structure_Å": "W 0.00 0.00 0.00; F 1.76 0.63 0.10; F -0.50 0.11 -1.80; F -0.11 2.59 -0.60; H -0.23 0.86 1.44; O -0.17 -1.55 0.60; B -1.34 3.09 -0.86; H -1.88 2.70 -1.85; H -1.77 3.88 -0.08; H -1.58 0.56 0.26"}], "lowest_complexes_found": [{"what": "the reactants' complex", "enthalpy_over_the_free_reactants_at_298_K_kJ_mol": {"ωB97M-V": -88.9, "PW6B95-D3(BJ)": -110.3, "PBE0-D3(BJ)": -115.2, "r²SCAN-D4": -119.7, "range": "30.8 kJ/mol, 28% of their mean size", "signs": "agree"}, "entropy_at_298_K_J_mol_K": -163.6, "parting": ["W–F 1.87 Å, order 0.99", "B–H 1.25 Å, order 0.65"], "forming": ["W–H 2.03 Å, order 0.29", "B–F 2.93 Å, order 0.00"], "other_bonds_between_the_two": ["W–B 2.21 Å, order 0.60", "W–H 2.10 Å, order 0.24", "H–B 1.25 Å, order 0.65"], "charge_on_the_first_reactants_atoms_e": 0.05}]}], "rates": {"°C": [100, 200, 300, 400], "log10_rate_constant_cm3_per_molecule_and_s": {"ωB97M-V": [-9.2, -9.2, -9.2, -9.3], "PW6B95-D3(BJ)": [-9.2, -9.2, -9.2, -9.3], "PBE0-D3(BJ)": [-9.2, -9.2, -9.2, -9.4], "r²SCAN-D4": [-9.2, -9.3, -9.6, -10.0], "CCSD(T)": [-9.2, -9.2, -9.2, -9.2], "range": [0.0, 0.1, 0.4, 0.8]}, "ωB97M-V_log10_chance_per_collision": [0.0, 0.0, 0.0, -0.2], "ωB97M-V_limited_at_300_°C_by": "the reactants' meeting, so this is only a ceiling, and the need to line up can make the real rate far lower", "ωB97M-V_tunnelling_factor_at_the_highest_saddle": [1.0, 1.0, 1.0, 1.0]}, "doubts": ["Some of these results are doubtful; see the notes after them."], "notes_on_the_results": {"doubts": ["Its highest saddle lies below the free reactants in electronic energy, where transition-state theory overstates the rate."]}, "run_times": ["search over shapes, conformers and spins, with the learned potential OrbMol-v2, 4 runs (4 to 6 atoms): 12 to 19 s each on 4 vCPUs (AMD EPYC).", "ωB97X-D3(BJ) relaxations and vibrations, and single points in four functionals, in PySCF, 3 runs (6 atoms): 139 to 171 s each on 8 vCPUs (AMD EPYC, Intel Xeon).", "ωB97X-D3(BJ) relaxations and vibrations, and single points in four functionals, in PySCF, 2 runs (4 atoms): 14 to 30 s each on 4 vCPUs (AMD EPYC).", "search for a reaction's path, with the learned potential OrbMol-v2, 2 runs (10 atoms): 224 to 380 s each on 16 vCPUs (AMD EPYC).", "ωB97X-D3(BJ) single points along a path, in PySCF (10 atoms): 177 s on 8 vCPUs (Intel Xeon).", "ωB97X-D3(BJ) saddle search and vibrations, and single points in four functionals, in PySCF (10 atoms): 1,426 s on 8 vCPUs (AMD EPYC).", "ωB97X-D3(BJ) relaxation of a complex, its vibrations, and single points in four functionals, in PySCF, 2 runs (10 atoms): 452 to 482 s each on 8 vCPUs (AMD EPYC, Intel Xeon).", "ωB97X-V relaxation of a complex, its vibrations, and single points in four functionals, in PySCF (10 atoms): 454 s on 32 vCPUs (AMD EPYC).", "CCSD(T) in a triple-zeta basis, and MP2 in that and a quadruple-zeta one, in PySCF (10 atoms): 1,574 s on 16 vCPUs (AMD EPYC).", "CCSD(T) in a triple-zeta basis, and MP2 in that and a quadruple-zeta one, in PySCF, 2 runs (6 atoms): 212 to 277 s each on 8 vCPUs (AMD EPYC).", "CCSD(T) in a triple-zeta basis, and MP2 in that and a quadruple-zeta one, in PySCF, 2 runs (4 atoms): 5 to 11 s each on 4 vCPUs (AMD EPYC).", "search for forms with the ligands in other places, with the learned potential OrbMol-v2 (6 atoms): 33 s on 4 vCPUs (AMD EPYC)."]}